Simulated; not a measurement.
{"formula": "SrGe2S5", "space_group": "Fd-3m", "property": "dielectric response", "method": {"name": "r²SCAN perturbation theory for the field, and r²SCAN+rVV10 finite displacements for the vibrations, at 0 K", "program": "dft", "known_error": "In our tests against measurements, in r²SCAN, electronic permittivities of main-group and closed-shell compounds were typically 4% too high (65 crystals)."}, "notes": ["The indices and the reflectance, at normal incidence, hold well below the gap and above the vibrations, and the polarisability is by Clausius and Mossotti's relation.", "Tensors have x along a and y in the plane of a and b, and a Born tensor is that of the atom at its site's listed position, with a row for each direction of the field. An element's sites are numbered in the structure's order.", "The listed frequencies are harmonic, at Γ and transverse, with each degenerate set given once, and a negative one is imaginary. Stability away from Γ wasn't calculated.", "The remaining notes are on the crystal's structure and ground state.", "The gap in r²SCAN+rVV10 is typically 20 to 30% too narrow, by our tests."], "structure": {"origin_choice": 2, "cell": {"a": 14.666}, "sites": [["Sr", "16c", 0, 0, 0], ["Ge", "32e", 0.2903, 0.2903, 0.2903], ["S", "32e", 0.2059, 0.2059, 0.2059], ["S", "48f", 0.4472, 0.125, 0.125]], "relaxed_in": "r²SCAN+rVV10", "starting_structure": "a guess, made by putting other elements into another crystal's structure, and relaxing or resizing it with learned potentials"}, "values": {"static_permittivity": null, "electronic_permittivity": 4.87, "ionic_permittivity": null, "refractive_index": 2.21, "principal_refractive_indices": [2.207, 2.207, 2.207], "birefringence": 0.0, "reflectance_below_the_gap": 0.142, "electronic_polarisability_Å3_per_formula_unit": 26.5, "static_permittivity_tensor": null, "electronic_permittivity_tensor": [[4.87, 0, 0], [0, 4.87, 0], [0, 0, 4.87]], "born_charges_e": [{"site": "Sr", "mean": 3.02, "tensor": [[3.02, -0.19, -0.19], [-0.19, 3.02, -0.19], [-0.19, -0.19, 3.02]]}, {"site": "Ge", "mean": 2.43, "tensor": [[2.43, 0.19, 0.19], [0.19, 2.43, 0.19], [0.19, 0.19, 2.43]]}, {"site": "S1", "mean": -1.89, "tensor": [[-1.89, -0.4, -0.4], [-0.4, -1.89, -0.4], [-0.4, -0.4, -1.89]]}, {"site": "S2", "mean": -1.36, "tensor": [[-1.47, 0, 0], [0, -1.31, 0.74], [0, 0.74, -1.31]]}], "infrared_active_frequencies_cm-1": [61, 80, 141, 177, 187, 352, 404, 447], "permittivity_that_each_adds": null, "other_optical_frequencies_cm-1": [-25, 51, 57, 62, 76, 90, 105, 107, 109, 117, 141, 156, 159, 168, 175, 179, 192, 208, 223, 352, 352, 359, 372, 376, 386, 397, 401, 450, 476, 479], "highest_polar_longitudinal_frequency_cm-1": 459}, "ground_state": {"method": "r²SCAN+rVV10", "program": "dft", "energy_above_hull_meV_per_atom": 3, "magnetic_order": "none"}, "notes_on_the_results": {"notes": ["The static permittivity is too unsure to count as a result. A vibration at Γ is imaginary, at 25i cm⁻¹, so in r²SCAN+rVV10 the crystal would distort, unless zero-point motion or heat holds it. The ions' response holds only at a minimum. Moving the atoms along the vibration at 25i cm⁻¹ would lower the space group to I-42d, R32 or Ima2, or further, depending on how its components are combined. As calculated, the static permittivity would be 12.9.", "The lowest optical vibration's kinetic energy is 55% Sr, 29% S and 16% Ge, and the highest one's 73% S and 27% Ge.", "By site, the lowest vibration's kinetic energy is 55% Sr, 17% S1, 16% Ge and 13% S2.", "The structure's symmetry forbids piezoelectricity."]}, "run_times": {"this_property": ["r²SCAN+rVV10 finite-difference Γ-point phonons with their ground state (32 atoms, 3×3×3 k-mesh): 95 s on 16 vCPUs (AMD EPYC).", "r²SCAN DFPT permittivity and Born charges with their ground state (32 atoms, 3×3×3 k-mesh, further k-points of its own for the field's response): 32 s on 16 vCPUs (AMD EPYC).", "Together these used 34 vCPU-minutes."]}}